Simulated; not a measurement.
{"property": "energy of slip along a plane", "host": "TiAl3", "host_structure": "D0₂₂", "slip": "slip by [1 -1 0] on (1 1 2)", "series": ["The slip by [1 -1 0] on (1 1 2) in D0₂₂ crystals", "Slip in D0₂₂ TiAl3"], "definition": "It's the generalised stacking-fault energy: the excess over the perfect crystal, for each unit of area, as the crystal above a plane slips on that below. Its highest value is the unstable fault energy, and isn't a dislocation's Peierls barrier. On the straight path the atoms and the cell relax only along the normal. Its second half mirrors its first. On the free path they also relax sideways, at right angles to the vector. No atom relaxes along the vector, and the plane keeps its smallest cell, so a lower route may exist. This slip was chosen for its wide gap and short vector, and needn't be one that the crystal uses. Where the plane has unlike gaps between its layers of atoms, the curve is for one of them, which the structure shows.", "method": "r²SCAN, with plane waves and PAW, in a leaning periodic cell of 40 atoms with no vacuum, and one slip plane in its 23 Å. The learned potential PET-MAD mapped 187 shifts, up to 1.9 Å to either side of the straight path. Its lowest route gave the free path's starts. The plane waves faded out smoothly about a cutoff of 360 eV, with Gaussian smearing of 0.2 eV, and energies are taken to zero width. It was relaxed on 7×6×1 k-points, and its energy is on 11×11×2. The DFT code's search for lower electronic states ran on each final structure, on the coarser mesh, and included magnetic ones. PBEsol, RPBE and LDA repeated the highest points as single points on r²SCAN's structures, at 330, 330 and 330 eV. The structures were scaled by 0.998 for PBEsol, 1.013 for RPBE and 0.989 for LDA, which brings the pure host to that functional's own volume. There is no spin–orbit coupling, and no vibration or temperature. Neighbours are listed out to 3.30 Å, or to 1.22 times the nearest one's distance if that is more.", "known_errors": "The energy of slip hasn't been checked against measurements. Cells half as long again moved six curves' tops by 0.3% on average. A search on a wider grid, with about four times the points, found no lower unbroken path for any of 20 curves drawn at random.", "geometry_r2SCAN": {"vector_in_the_printed_cells_ang": [0.0, 5.41, 0.0], "its_length_ang": 5.41, "gap_between_the_atomic_planes_ang": 2.287}, "straight_path": {"highest_energy_mJ_per_m2": {"r2SCAN": 937, "PBEsol": 893, "RPBE": 827, "LDA": 925}, "agreement": "The methods agree on the sign. They span 110, or 12% of their mean size.", "its_share_of_the_vector": 0.25, "steepest_slope_r2SCAN_GPa": 10.7, "curve_r2SCAN": {"share_of_the_vector": [0.062, 0.125, 0.188, 0.25, 0.312, 0.375, 0.438, 0.5], "energy_mJ_per_m2": [142, 476, 794, 937, 897, 765, 647, 608], "restoring_stress_GPa": [7.89, 10.65, 7.24, 1.26, -3.03, -4.17, -2.54, 0.0], "expansion_along_the_normal_ang": [0.02, 0.07, 0.12, 0.14, 0.11, 0.05, 0.02, 0.0], "shortest_distance_across_the_plane_ang": ["Al–Al 2.74", "Al–Al 2.69", "Al–Al 2.66", "Al–Al 2.65", "Al–Al 2.64", "Al–Al 2.67", "Al–Al 2.70", "Al–Al 2.67"]}, "at_the_highest_point_r2SCAN": {"on_the_coarser_mesh_mJ_per_m2": 925, "nearest_inequivalent_atoms": [{"element": "Al", "height_ang": -1.24, "neighbours_ang": "1 Al at 2.674, 1 Ti at 2.702, 2 Al at 2.705, 1 Ti at 2.800, 1 Al at 2.831, 2 Ti at 2.871, 2 Al at 2.873, 1 Al at 3.214, 1 Al at 3.225", "bader_charge_e": -0.44}, {"element": "Al", "height_ang": -1.22, "neighbours_ang": "1 Al at 2.645, 1 Al at 2.667, 2 Al at 2.705, 1 Ti at 2.812, 1 Al at 2.843, 2 Ti at 2.871, 2 Al at 2.872, 1 Al at 3.202, 1 Al at 3.214", "bader_charge_e": -0.35}, {"element": "Ti", "height_ang": -1.16, "neighbours_ang": "3 Al at 2.704, 1 Al at 2.725, 4 Al at 2.871, 1 Al at 2.881, 1 Al at 2.899, 1 Al at 3.075, 1 Ti at 3.111", "bader_charge_e": 0.86}, {"element": "Al", "height_ang": -1.12, "neighbours_ang": "1 Al at 2.645, 2 Ti at 2.705, 1 Ti at 2.732, 4 Al at 2.873, 1 Al at 2.918, 1 Al at 2.937, 1 Al at 3.040, 1 Ti at 3.075", "bader_charge_e": -0.21}, {"element": "Al", "height_ang": 1.19, "neighbours_ang": "1 Al at 2.645, 2 Ti at 2.705, 1 Ti at 2.732, 4 Al at 2.873, 1 Al at 2.918, 1 Al at 2.937, 1 Al at 3.040, 1 Ti at 3.075", "bader_charge_e": -0.21}, {"element": "Al", "height_ang": 1.3, "neighbours_ang": "1 Al at 2.645, 1 Al at 2.667, 2 Al at 2.705, 1 Ti at 2.812, 1 Al at 2.843, 2 Ti at 2.871, 2 Al at 2.872, 1 Al at 3.202, 1 Al at 3.214", "bader_charge_e": -0.35}], "cell_ang": [[5.063, 0.0, 0.0], [0.0, 5.41, 0.0], [0.737, 1.352, 23.009]], "atoms_ang": ["Ti 3.618 2.705 1.068", "Al 3.618 5.410 1.072", "Al 1.086 4.057 1.070", "Al 1.086 1.352 1.072", "Ti 2.172 5.410 3.360", "Al 2.172 2.705 3.351", "Al 4.704 1.352 3.355", "Al 4.704 4.057 3.358", "Ti 0.727 2.705 5.640", "Al 0.727 5.410 5.644", "Al 3.259 4.057 5.642", "Al 3.259 1.352 5.639", "Ti 4.345 5.410 7.961", "Al 4.345 2.705 7.922", "Al 1.813 1.352 7.909", "Al 1.813 4.057 7.932", "Ti 2.900 2.705 10.233", "Al 2.900 5.410 10.279", "Al 0.368 4.057 10.174", "Al 0.368 1.352 10.159", "Ti 1.455 1.352 12.633", "Al 1.455 4.057 12.586", "Al 3.986 2.705 12.706", "Al 3.986 5.410 12.691", "Ti 5.072 4.057 14.905", "Al 5.072 1.352 14.944", "Al 2.541 5.410 14.933", "Al 2.541 2.705 14.956", "Ti 3.627 1.352 17.225", "Al 3.627 4.057 17.221", "Al 1.096 2.705 17.227", "Al 1.096 5.410 17.224", "Ti 2.182 4.057 19.505", "Al 2.182 1.352 19.514", "Al 4.713 5.410 19.508", "Al 4.713 2.705 19.511", "Ti 0.737 1.352 21.797", "Al 0.737 4.057 21.794", "Al 3.268 2.705 21.794", "Al 3.268 5.410 21.796"]}}, "free_path": {"highest_energy_mJ_per_m2": {"r2SCAN": 735, "PBEsol": 714, "RPBE": 666, "LDA": 740}, "agreement": "The methods agree on the sign. They span 74, or 10% of their mean size.", "its_share_of_the_vector": 0.65, "curve_r2SCAN": {"share_of_the_vector": [0.062, 0.125, 0.188, 0.25, 0.312, 0.375, 0.438, 0.5, 0.562, 0.625, 0.65, 0.688, 0.75, 0.812, 0.875, 0.938], "energy_mJ_per_m2": [133, 390, 552, 573, 693, 718, 586, 486, 586, 718, 735, 693, 573, 552, 390, 133], "restoring_stress_GPa": [6.98, 7.06, 1.79, 1.29, 4.24, -2.24, -4.79, 0.01, 4.79, 2.24, -0.18, -4.26, -1.29, -1.78, -7.07, -6.98], "expansion_along_the_normal_ang": [0.02, 0.05, 0.05, 0.02, 0.03, 0.03, 0.01, -0.01, 0.01, 0.03, 0.03, 0.03, 0.02, 0.05, 0.05, 0.02], "move_to_the_side_ang": [-0.05, -0.18, -0.36, -0.53, -0.41, -0.03, 0.21, 0.33, 0.2, -0.03, -0.17, -0.41, -0.53, -0.36, -0.18, -0.05], "shortest_distance_across_the_plane_ang": ["Al–Al 2.71", "Al–Al 2.73", "Al–Al 2.74", "Al–Al 2.72", "Al–Al 2.63", "Al–Al 2.69", "Ti–Al 2.70", "Al–Ti 2.79", "Ti–Al 2.70", "Al–Al 2.69", "Al–Al 2.67", "Al–Al 2.63", "Al–Al 2.71", "Al–Al 2.74", "Al–Al 2.73", "Al–Al 2.71"]}, "at_the_highest_point_r2SCAN": {"on_the_coarser_mesh_mJ_per_m2": 722, "nearest_inequivalent_atoms": [{"element": "Al", "height_ang": -3.45, "neighbours_ang": "2 Ti at 2.702, 2 Ti at 2.706, 1 Al at 2.825, 1 Al at 2.856, 2 Al at 2.862, 2 Al at 2.868, 1 Al at 2.871, 1 Al at 2.884", "bader_charge_e": -0.26}, {"element": "Ti", "height_ang": -3.4, "neighbours_ang": "2 Al at 2.706, 2 Al at 2.734, 1 Al at 2.782, 1 Al at 2.818, 1 Al at 2.859, 1 Al at 2.868, 1 Al at 2.873, 1 Al at 2.883, 2 Al at 2.907", "bader_charge_e": 0.9}, {"element": "Al", "height_ang": -1.22, "neighbours_ang": "1 Al at 2.691, 2 Al at 2.706, 1 Ti at 2.740, 1 Ti at 2.782, 1 Al at 2.789, 1 Al at 2.817, 1 Al at 2.825, 1 Ti at 2.833, 1 Ti at 2.909, 1 Al at 2.953", "bader_charge_e": -0.45}, {"element": "Al", "height_ang": -1.16, "neighbours_ang": "2 Al at 2.706, 1 Al at 2.717, 1 Al at 2.766, 1 Al at 2.803, 1 Al at 2.816, 2 Ti at 2.818, 1 Al at 2.862, 1 Ti at 2.923, 1 Al at 2.938, 1 Al at 3.250", "bader_charge_e": -0.28}, {"element": "Ti", "height_ang": -1.15, "neighbours_ang": "1 Al at 2.703, 2 Al at 2.708, 1 Al at 2.741, 1 Ti at 2.790, 1 Al at 2.818, 1 Al at 2.833, 1 Al at 2.895, 2 Al at 2.908, 1 Al at 2.923, 1 Al at 3.218", "bader_charge_e": 0.82}, {"element": "Al", "height_ang": -1.15, "neighbours_ang": "1 Al at 2.668, 2 Ti at 2.708, 1 Ti at 2.734, 1 Al at 2.766, 1 Al at 2.789, 1 Al at 2.803, 1 Al at 2.846, 1 Al at 2.859, 1 Al at 2.938, 1 Al at 2.953, 1 Ti at 3.219", "bader_charge_e": -0.24}], "cell_ang": [[5.063, 0.0, 0.0], [0.0, 5.41, 0.0], [0.904, -1.894, 22.899]], "atoms_ang": ["Ti 3.625 2.705 1.187", "Al 3.622 0.000 1.190", "Al 1.092 4.057 1.189", "Al 1.093 1.352 1.189", "Ti 2.178 0.000 3.479", "Al 2.172 2.705 3.467", "Al 4.709 1.352 3.475", "Al 4.712 4.057 3.471", "Ti 0.732 2.705 5.756", "Al 0.717 0.000 5.760", "Al 3.269 4.057 5.750", "Al 3.264 1.352 5.757", "Ti 4.348 0.000 8.089", "Al 4.346 2.705 8.035", "Al 1.813 1.352 8.038", "Al 1.830 4.057 8.015", "Ti 2.934 2.705 10.340", "Al 2.798 0.000 10.341", "Al 5.422 4.057 10.269", "Al 5.406 1.352 10.324", "Ti 1.600 3.516 12.652", "Al 1.737 0.811 12.651", "Al 4.191 -0.541 12.669", "Al 4.175 2.164 12.723", "Ti 5.249 0.811 14.903", "Al 5.251 3.516 14.957", "Al 2.704 2.164 14.976", "Al 2.721 -0.541 14.954", "Ti 3.802 3.516 17.236", "Al 3.817 0.811 17.232", "Al 1.270 -0.541 17.235", "Al 1.265 2.164 17.242", "Ti 2.355 0.811 19.513", "Al 2.361 3.516 19.526", "Al 4.885 2.164 19.521", "Al 4.888 -0.541 19.517", "Ti 0.909 3.516 21.806", "Al 0.912 0.811 21.802", "Al 3.441 -0.541 21.804", "Al 3.442 2.164 21.803"]}}, "perfect_crystal_r2SCAN": {"space_group": "I4/mmm (139)", "unstrained_cell_to_which_the_indices_refer": {"a_ang": 3.825, "b_ang": 3.825, "c_ang": 8.56, "alpha": 90.0, "beta": 90.0, "gamma": 90.0}, "bulk_modulus_at_fixed_shape_and_sites_GPa": 115, "atoms": [{"element": "Ti", "neighbours_ang": "4 Al at 2.705, 8 Al at 2.870", "bader_charge_e": 0.89}, {"element": "Al", "neighbours_ang": "4 Ti at 2.705, 8 Al at 2.870", "bader_charge_e": -0.27}]}, "run_times": ["r²SCAN relaxation of the perfect crystal, in the DFT code (4 atoms): 43 s on 8 vCPUs (AMD EPYC).", "a search of paths of slip on the learned potential PET-MAD (24 atoms): 34 s on 16 vCPUs (Intel Xeon).", "r²SCAN single points of the perfect crystal, in the DFT code (40 atoms): 142 s on 8 vCPUs (AMD EPYC).", "r²SCAN relaxations and single points along a slip, in the DFT code, 25 runs (40 atoms): 102 to 173 s each on 16 vCPUs (AMD EPYC).", "PBEsol search for the perfect crystal's volume, in the DFT code (4 atoms): 13 s on 8 vCPUs (AMD EPYC).", "PBEsol single points on r²SCAN's structures, in the DFT code (40 atoms): 90 s on 16 vCPUs (AMD EPYC).", "RPBE search for the perfect crystal's volume, in the DFT code (4 atoms): 16 s on 8 vCPUs (AMD EPYC).", "RPBE single points on r²SCAN's structures, in the DFT code (40 atoms): 109 s on 16 vCPUs (AMD EPYC).", "LDA search for the perfect crystal's volume, in the DFT code (4 atoms): 13 s on 8 vCPUs (AMD EPYC).", "LDA single points on r²SCAN's structures, in the DFT code (40 atoms): 88 s on 16 vCPUs (AMD EPYC)."]}